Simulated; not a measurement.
{"series": "added X (11.5 per nm², or 1 for each (1×1) cell of the unreconstructed face), on a monolayer of MoS₂", "what_changes": "the halogen X", "about": "These values are gathered from the members' own records, and the series may have further members that aren't given here. A pair of members is compared in the methods that have both. The methods disagree on it if two put it in opposite orders, each by more than any stated margin, and it's otherwise too close to tell if one is within that margin. Signs are counted likewise. A percentage is null where the mean size is within the margin. Agreement between methods doesn't show that they're right.", "quantities": [{"quantity": "the mean energy of 1/2 X₂(g) → X(surface), in eV", "methods_and_checks": ["r²SCAN+rVV10, on the lowest structures that a search on learned potentials and DFT's relaxations found. A mean or a change counts from the starting surface. RPBE, rev-vdW-DF2 and HSE06 are single points on the r²SCAN+rVV10 structures and lattice, and of those only rev-vdW-DF2 has dispersion. The cell keeps the untreated lattice, so a modified layer can be strained. Energies have no zero-point, thermal or spin–orbit terms, and none is a barrier. These values haven't been checked against measurements."], "members": [{"member": "F", "note": "Back bonds broken in the cell: 28. Added atoms that lie beneath a neighbour: 8. Atoms other than H, N, O, S and halogens that lie over 1.2 Å from the starting places that they best match: 4 Mo (up to 4.4 Å; 4 lifted by over 1.5 Å, and at most 4.4). New bonds among the surface's own atoms: 4 S–S and 4 Mo–S. Part or all of the modified layer has lifted off, as a free sheet or ribbon of Mo₄S₄F₁₂ a cell, with no bond to the slab and 2.6 Å from its nearest atom, so all the values are for that, over the surface beneath. Its own record lists a doubt.", "r²SCAN+rVV10": -2.03, "RPBE": -1.73, "rev-vdW-DF2": -1.89, "HSE06": -1.69}, {"member": "Cl", "note": "Back bonds broken in the cell: 28. Added atoms that lie beneath a neighbour: 8. Atoms other than H, N, O, S and halogens that lie over 1.2 Å from the starting places that they best match: 4 Mo (up to 5.7 Å; 4 lifted by over 1.5 Å, and at most 5.7). New bonds among the surface's own atoms: 4 S–S and 4 Mo–S. Part or all of the modified layer has lifted off, as a free sheet or ribbon of Mo₄S₄Cl₁₂ a cell, with no bond to the slab and 3.4 Å from its nearest atom, so all the values are for that, over the surface beneath. Its own record lists a doubt.", "r²SCAN+rVV10": -0.13, "RPBE": 0.23, "rev-vdW-DF2": -0.06, "HSE06": 0.25}], "agreement": {"margin": 0.03, "all methods": {"on_each_member's_sign": {"agree": 1, "disagree": 1}, "on_each_pair's_order": {"agree": 1, "disagree": 0}}, "RPBE against r²SCAN+rVV10": {"on_each_member's_sign": {"agree": 1, "disagree": 1}, "on_each_pair's_order": {"agree": 1, "disagree": 0}, "mean_difference": 0.33, "mean_absolute_difference_as_percent_of_the_mean_size": 30.6, "mean_absolute_difference_in_changes_between_members_as_percent_of_their_mean_size": 3.2}, "rev-vdW-DF2 against r²SCAN+rVV10": {"on_each_member's_sign": {"agree": 2, "disagree": 0}, "on_each_pair's_order": {"agree": 1, "disagree": 0}, "mean_difference": 0.105, "mean_absolute_difference_as_percent_of_the_mean_size": 9.7, "mean_absolute_difference_in_changes_between_members_as_percent_of_their_mean_size": 3.7}, "HSE06 against r²SCAN+rVV10": {"on_each_member's_sign": {"agree": 1, "disagree": 1}, "on_each_pair's_order": {"agree": 1, "disagree": 0}, "mean_difference": 0.36, "mean_absolute_difference_as_percent_of_the_mean_size": 33.3, "mean_absolute_difference_in_changes_between_members_as_percent_of_their_mean_size": 2.1}}}, {"quantity": "the rise of the vacuum level over the slab's inside, in eV", "methods_and_checks": ["r²SCAN+rVV10, on the lowest structures that a search on learned potentials and DFT's relaxations found. A mean or a change counts from the starting surface. RPBE, rev-vdW-DF2 and HSE06 are single points on the r²SCAN+rVV10 structures and lattice, and of those only rev-vdW-DF2 has dispersion. The cell keeps the untreated lattice, so a modified layer can be strained. Energies have no zero-point, thermal or spin–orbit terms, and none is a barrier. These values haven't been checked against measurements. A rebuilt layer's shift of levels depends on the structure that its search ended in, which all the methods share. In 76 such layers a second search moved it by a mean 22% (0.24 eV) in r²SCAN+rVV10, and by up to 2 eV, with a change of sign. It moved 78 plain overlayers' shifts by a mean 4%, and seven of those by 0.05 to 0.5 eV."], "members": [{"member": "F", "note": "Its own record lists a doubt.", "r²SCAN+rVV10": 0.44, "RPBE": 0.47, "rev-vdW-DF2": 0.42, "HSE06": 0.38}, {"member": "Cl", "note": "Its own record lists a doubt.", "r²SCAN+rVV10": 0.74, "RPBE": 0.72, "rev-vdW-DF2": 0.65, "HSE06": 1.0}], "agreement": {"margin": 0.03, "all methods": {"on_each_member's_sign": {"agree": 2, "disagree": 0}, "on_each_pair's_order": {"agree": 1, "disagree": 0}}, "RPBE against r²SCAN+rVV10": {"on_each_member's_sign": {"agree": 2, "disagree": 0}, "on_each_pair's_order": {"agree": 1, "disagree": 0}, "mean_difference": 0.005, "mean_absolute_difference_as_percent_of_the_mean_size": 4.2, "mean_absolute_difference_in_changes_between_members_as_percent_of_their_mean_size": 16.7}, "rev-vdW-DF2 against r²SCAN+rVV10": {"on_each_member's_sign": {"agree": 2, "disagree": 0}, "on_each_pair's_order": {"agree": 1, "disagree": 0}, "mean_difference": -0.055, "mean_absolute_difference_as_percent_of_the_mean_size": 9.3, "mean_absolute_difference_in_changes_between_members_as_percent_of_their_mean_size": 23.3}, "HSE06 against r²SCAN+rVV10": {"on_each_member's_sign": {"agree": 2, "disagree": 0}, "on_each_pair's_order": {"agree": 1, "disagree": 0}, "mean_difference": 0.1, "mean_absolute_difference_as_percent_of_the_mean_size": 27.1, "mean_absolute_difference_in_changes_between_members_as_percent_of_their_mean_size": 106.7}}}]}